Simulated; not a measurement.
{"material": "amorphous Si₄₂Mg₃₂Ta₂₆ oxide", "family": "silicate, aluminate and oxynitride glasses", "design": {"Al": 0, "Mg": 32, "Sr": 0, "La": 0, "Y": 0, "Sc": 0, "Ta": 26, "Ti": 0, "nitrogen": 0}, "nominal_atomic_percent": {"Si": 14.95, "Mg": 11.39, "Ta": 9.25, "O": 64.41}, "method": "One small cell of this glass, which a learned potential quenched from the melt. r²SCAN in the DFT code relaxed the atoms without spin, in a cell whose volume the potential had set, and HSE06 was run on the result. A gap lies between a cell's highest filled and lowest empty levels at Γ, so tail and defect states count. The formation energy is from the elements' crystals and O₂ and N₂ molecules, with no correction. The quench is many orders of magnitude faster than any real melt's, and the glass has no hydrogen or pores, so a deposited film may be denser or lighter. This composition may crystallise or unmix when it is really melted.", "check_against_measurements": "None of these values has been checked against measurements.", "atoms_in_the_cell": {"Mg": 9, "O": 53, "Si": 12, "Ta": 8}, "shows_crystalline_order": false, "formation_energy_ev_per_atom": -2.946, "r2scan_gap_ev": 4.231, "hse06_gap_ev": 5.388, "relaxation": {"converged": true, "steps": 9, "energy_change_ev": -0.235, "largest_force_left_ev_per_angstrom": 0.04}, "structure_from_the_learned_potential": {"cubic_cell_side_angstrom": 10.393, "positions_angstrom": {"Mg": [[8.697, 9.209, 3.779], [4.977, 2.6, 0.606], [1.999, 3.728, 0.245], [1.038, 10.261, 3.285], [0.484, 4.406, 5.896], [0.533, 3.465, 3.161], [8.205, 7.866, 0.569], [3.514, 0.008, 0.641], [6.492, 8.782, 6.479]], "O": [[6.606, 0.614, 1.403], [3.926, 4.564, 3.275], [6.958, 3.097, 0.852], [9.234, 3.829, 2.35], [7.241, 5.692, 6.042], [1.081, 5.976, 6.966], [1.203, 2.025, 9.804], [2.956, 0.759, 7.572], [3.831, 1.58, 1.798], [0.6, 10.204, 8.685], [7.438, 4.794, 8.643], [7.318, 1.273, 9.429], [0.765, 7.507, 9.076], [7.917, 8.06, 5.152], [3.173, 6.962, 2.776], [7.633, 6.024, 3.397], [6.33, 3.656, 3.34], [4.12, 9.319, 9.204], [0.535, 0.808, 5.933], [5.034, 4.296, 5.621], [2.584, 7.972, 5.177], [1.674, 4.664, 1.947], [4.283, 2.175, 4.304], [5.7, 0.232, 7.409], [9.644, 0.54, 3.646], [6.327, 8.607, 0.039], [7.539, 8.741, 2.24], [9.417, 9.326, 10.343], [4.408, 6.817, 10.013], [8.173, 9.614, 7.687], [6.716, 2.784, 7.121], [1.701, 1.927, 3.296], [0.016, 8.354, 6.623], [8.543, 7.213, 8.992], [2.256, 5.326, 9.305], [1.609, 5.469, 4.381], [9.634, 6.016, 5.114], [4.436, 1.315, 9.659], [4.659, 4.941, 8.183], [8.201, 1.006, 5.646], [8.084, 5.784, 0.613], [3.034, 10.257, 3.732], [1.459, 3.258, 7.157], [9.951, 3.002, 4.87], [9.476, 1.782, 7.905], [1.524, 10.196, 1.265], [9.179, 1.487, 0.882], [4.746, 9.209, 2.017], [5.833, 7.646, 7.92], [5.295, 8.594, 4.852], [3.991, 4.178, 0.225], [0.235, 8.391, 3.811], [10.08, 5.104, 9.157]], "Si": [[0.965, 6.004, 8.564], [2.589, 5.444, 3.041], [4.363, 0.398, 8.34], [3.905, 5.35, 9.538], [3.233, 1.478, 3.279], [7.6, 1.614, 0.564], [5.201, 8.054, 9.297], [6.276, 9.406, 1.518], [8.078, 6.487, 4.909], [4.924, 3.673, 4.159], [9.668, 1.414, 5.023], [8.547, 5.631, 9.411]], "Ta": [[7.641, 4.527, 2.179], [0.231, 0.477, 0.122], [1.148, 1.543, 7.609], [9.74, 8.697, 8.361], [6.197, 4.573, 7.137], [7.718, 1.188, 7.554], [3.853, 8.488, 3.812], [0.801, 7.311, 5.243]]}}, "structure_relaxed_by_dft": {"cubic_cell_side_angstrom": 10.393, "positions_angstrom": {"Mg": [[8.674, 9.176, 3.771], [5.014, 2.585, 0.606], [2.1, 3.658, 0.286], [0.981, 10.305, 3.28], [0.469, 4.444, 5.885], [0.517, 3.513, 3.156], [8.17, 7.918, 0.498], [3.482, 0.035, 0.596], [6.485, 8.752, 6.482]], "O": [[6.593, 0.635, 1.445], [3.86, 4.515, 3.346], [6.986, 3.104, 0.839], [9.176, 3.857, 2.382], [7.247, 5.663, 6.071], [1.114, 5.974, 6.958], [1.299, 2.014, 9.77], [3.018, 0.834, 7.552], [3.733, 1.628, 1.737], [0.733, 10.129, 8.705], [7.44, 4.845, 8.669], [7.333, 1.212, 9.491], [0.794, 7.468, 9.068], [7.885, 8.051, 5.154], [3.197, 6.934, 2.766], [7.625, 6.003, 3.43], [6.289, 3.655, 3.275], [4.071, 9.33, 9.173], [0.526, 0.86, 5.936], [5.106, 4.182, 5.63], [2.585, 7.985, 5.143], [1.68, 4.646, 1.937], [4.283, 2.122, 4.259], [5.738, 0.186, 7.425], [9.586, 0.537, 3.693], [6.289, 8.637, 0.017], [7.525, 8.734, 2.207], [9.399, 9.368, 10.287], [4.377, 6.829, 9.992], [8.222, 9.573, 7.642], [6.745, 2.764, 7.275], [1.659, 1.945, 3.304], [0.061, 8.374, 6.613], [8.577, 7.237, 8.993], [2.266, 5.26, 9.315], [1.558, 5.501, 4.34], [9.626, 6.032, 5.133], [4.473, 1.313, 9.652], [4.656, 4.903, 8.184], [8.238, 1.167, 5.743], [8.109, 5.822, 0.622], [2.977, 10.259, 3.661], [1.37, 3.253, 7.151], [9.974, 3.043, 4.84], [9.528, 1.635, 8.105], [1.438, 10.248, 1.243], [9.197, 1.496, 0.939], [4.718, 9.243, 1.989], [5.802, 7.661, 7.908], [5.261, 8.534, 4.796], [4.049, 4.208, 0.261], [0.212, 8.402, 3.821], [10.08, 5.097, 9.143]], "Si": [[0.988, 5.96, 8.559], [2.578, 5.44, 3.041], [4.399, 0.403, 8.329], [3.917, 5.347, 9.537], [3.194, 1.488, 3.245], [7.615, 1.613, 0.603], [5.159, 8.078, 9.271], [6.254, 9.425, 1.502], [8.067, 6.468, 4.944], [4.923, 3.62, 4.152], [9.661, 1.47, 5.02], [8.565, 5.657, 9.412]], "Ta": [[7.605, 4.573, 2.162], [0.213, 0.535, 0.052], [1.204, 1.536, 7.591], [9.814, 8.694, 8.375], [6.205, 4.518, 7.166], [7.766, 1.116, 7.622], [3.824, 8.501, 3.766], [0.806, 7.314, 5.231]]}}, "run_times": ["a learned potential's quench at 7 K/ps in LAMMPS, 4 melts to a run, 4 runs (396 to 400 atoms): 4,002 to 4,063 s each on 4 vCPUs (AMD EPYC).", "a learned potential's quench of 6 small cells in LAMMPS (82 atoms): 233 s on 4 vCPUs (AMD EPYC).", "r²SCAN relaxation, 6 runs (80 to 82 atoms): 35 to 216 s each on 16 vCPUs (AMD EPYC, Intel Xeon).", "r²SCAN single point, 6 runs (80 to 82 atoms): 6 to 12 s each on 16 vCPUs (AMD EPYC, Intel Xeon).", "HSE06 single point, 6 runs (80 to 82 atoms): 13 to 21 s each on 16 vCPUs (AMD EPYC)."]}